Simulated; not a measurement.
{"series": "Adsorption of single atoms on hydroxylated monoclinic HfO₂(-111), with 2.3 terminal OH, 2.3 bridging OH and 2.3 H₂O per nm²", "what_changes": "the element", "about": "These values are gathered from the members' own records, and the series may have further members that aren't given here. A pair of members is compared in the methods that have both. The methods disagree on it if two put it in opposite orders, each by more than any stated margin, and it's otherwise too close to tell if one is within that margin. Signs are counted likewise. A percentage is null where the mean size is within the margin. Agreement between methods doesn't show that they're right.", "quantities": [{"quantity": "adsorption energy, in eV", "methods_and_checks": ["Plane-wave PAW DFT, with one adsorbate in a periodic slab's cell. A learned potential proposed the poses, r²SCAN+rVV10 relaxed the best, and the other functionals took its lowest structure, which they relaxed again on metals and left as it was elsewhere, so another form may be lower in them. Each value is for the lowest structure found in which the adsorbate stays whole, counted from the clean slab and the free adsorbate, and is negative for binding. A member that reacted in every start, or in effect in its lowest structure, is missing. Reactions weren't searched for and no barrier was calculated, so a member with no remark on a lower product may be only metastable too. Members can also differ in their cell, as each one's coverage shows, and unlike surfaces in their slab's thickness and in how fully they're ended."], "members": [{"member": "H", "note": "0.8 per nm²; H bonded to the surface's O at 0.98 Å, reaching below the outermost atoms; its class is unchecked against measurements; its own record has a doubt", "r²SCAN+rVV10": -0.6, "rev-vdW-DF2": -0.59, "RPBE-D3": -0.37, "HSE06-D3": -0.55, "ωB97M-V": -0.35}, {"member": "N", "note": "0.8 per nm²; N bonded to the surface's Hf at 2.18 Å, with 2 Hf–O bonds of the slab opened, reaching below the outermost atoms; the search also met a lower product of a reaction, at -1.92 eV in r²SCAN+rVV10; its class is unchecked against measurements", "r²SCAN+rVV10": -1.52, "rev-vdW-DF2": -1.86, "RPBE-D3": -1.67, "HSE06-D3": -1.58, "ωB97M-V": -1.37}, {"member": "O", "note": "0.8 per nm²; O bonded to the surface's Hf at 2.12 Å, reaching below the outermost atoms; its class is unchecked against measurements", "r²SCAN+rVV10": -2.5, "rev-vdW-DF2": -2.73, "RPBE-D3": -2.22, "HSE06-D3": -2.28, "ωB97M-V": -2.31}, {"member": "F", "note": "0.8 per nm²; F bonded to the surface's Hf at 2.00 Å, hydrogen-bonded; its class is unchecked against measurements", "r²SCAN+rVV10": -2.77, "rev-vdW-DF2": -2.87, "RPBE-D3": -2.52, "HSE06-D3": -2.36, "ωB97M-V": -2.28}, {"member": "Cl", "note": "0.8 per nm²; Cl bonded to the surface's Hf at 2.59 Å, hydrogen-bonded; its class is unchecked against measurements", "r²SCAN+rVV10": -1.41, "rev-vdW-DF2": -1.32, "RPBE-D3": -1.11, "HSE06-D3": -1.25, "ωB97M-V": -0.94}], "agreement": {"margin": 0.05, "all methods": {"on_each_member's_sign": {"agree": 5, "disagree": 0}, "on_each_pair's_order": {"agree": 9, "disagree": 0, "too_close_to_tell": 1}}, "rev-vdW-DF2 against r²SCAN+rVV10": {"on_each_member's_sign": {"agree": 5, "disagree": 0}, "on_each_pair's_order": {"agree": 10, "disagree": 0}, "mean_difference": -0.114, "mean_absolute_difference_as_percent_of_the_mean_size": 8.7, "mean_absolute_difference_in_changes_between_members_as_percent_of_their_mean_size": 20.3}, "RPBE-D3 against r²SCAN+rVV10": {"on_each_member's_sign": {"agree": 5, "disagree": 0}, "on_each_pair's_order": {"agree": 10, "disagree": 0}, "mean_difference": 0.182, "mean_absolute_difference_as_percent_of_the_mean_size": 13.7, "mean_absolute_difference_in_changes_between_members_as_percent_of_their_mean_size": 17.5}, "HSE06-D3 against r²SCAN+rVV10": {"on_each_member's_sign": {"agree": 5, "disagree": 0}, "on_each_pair's_order": {"agree": 10, "disagree": 0}, "mean_difference": 0.156, "mean_absolute_difference_as_percent_of_the_mean_size": 10.2, "mean_absolute_difference_in_changes_between_members_as_percent_of_their_mean_size": 20.4}, "ωB97M-V against r²SCAN+rVV10": {"on_each_member's_sign": {"agree": 5, "disagree": 0}, "on_each_pair's_order": {"agree": 9, "disagree": 0, "too_close_to_tell": 1}, "mean_difference": 0.31, "mean_absolute_difference_as_percent_of_the_mean_size": 17.6, "mean_absolute_difference_in_changes_between_members_as_percent_of_their_mean_size": 17.7}}}]}